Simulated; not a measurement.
{"property": "how strain changes a point defect's energies", "host": "rhombohedral LaAlO3", "formula": "LaAlO3", "defect": "Zn on a site of Al", "symbol": "Zn_Al", "method": "Plane-wave PAW DFT, in a supercell of 160 sites with one k-point away from Γ, Gaussian smearing of 0.01 eV and no symmetry, at 0 K and without vibrations, dispersion or spin–orbit coupling. Each charge starts from its own lowest site, structure and spin, which a search of many sites, rebonded shapes and random moves had found in r²SCAN and HSE06, without strain. HSE06 relaxed the atoms to 0.005 eV/Å without strain, and to 0.01 at each strain of the series. DD-r²SCAN, r²SCAN and HSEsol each moved the atoms again, without strain. Each method has its own lattice and elastic constants, and its cutoff's middle is 510 eV in HSE06, 570 eV in DD-r²SCAN, 570 eV in r²SCAN and 570 eV in HSEsol. DD-r²SCAN is a dielectric-dependent global hybrid on r²SCAN, whose 22.6% of exact exchange is the inverse of r²SCAN's optical permittivity. Each relaxed cell was searched for lower electronic states, with an open shell's net spin held. A strained one starts from the unstrained structure and magnetic order, so another form may come lower under strain. Dipoles come from the stress less the perfect supercell's, averaged over the defect's own symmetry. Charged formation energies have Kumagai and Oba's correction, with r²SCAN's static permittivity and its slope in the strain. Their dipoles take the band edge's own slope, in place of the program's estimated offset.", "known_error": "Against measurements, and as a share of their mean size, HSE06 missed the volumes of 12 dopants in Si, Ge, GaAs and diamond by 20% on average, the pressure shifts of 16 levels in Si, Ge, GaAs and InP by 19%, and the traceless dipoles of 6 defects in Si and diamond by 26%, with every clear sign right. Most of those levels' shifts are largely the band's own. No other host was checked, and so no oxide or nitride.", "definitions": "Strain and stress are positive in tension. The conventional cell's a lies along x and its b in the plane of x and y, and tensors are listed as xx, yy, zz, yz, xz and xy. The elastic dipole is minus the formation energy's slope in the strain, with the atoms' chemical potentials fixed. The relaxation volume is that energy's slope in the pressure, where 1 Å³ is 6.24 meV/GPa. It's the crystal's change of volume at a fixed number of sites. An atom's listed neighbours are only its nearest, and may leave out bonds that are over about a tenth longer. A charged defect's values depend on where its electrons go, and have the Fermi level tied to the valence band's top unless they name the conduction band. Where a strain splits either edge, dipoles and slopes take its mean, while the series takes the highest valence state and the lowest conduction one. Under biaxial strain the crystal is a film on the named plane with a free face, and under uniaxial stress a bar along the named direction with free sides, both by linear elasticity. Slopes are for the printed orientation under each equivalent plane or direction. The series takes at each sign the one that lowers the energy most, as if the defect could turn. Each charge is oriented and turned by itself, so the difference of two charges' printed slopes needn't be a level's. The values hold only for the printed form and its copies under the host's symmetry. Any form on an unlike site or along an unlike bond wasn't strained, though it can lie close in energy and have slopes of the other sign.", "notes": ["This host's stress is far from linear in a strain of 1%, so its elastic constants, and the volumes and slopes that rest on them, are rough.", "By the search it can also take the charge +2, at which it wasn't strained.", "All the methods share a supercell and k-point that needn't have the host's symmetry. Where an unpaired electron has nearly equal orbitals to choose from, that can pick one or turn the dipole.", "At a biaxial strain of +2% in HSE06, the charge +1 may have changed its form, as an atom moved 0.21 Å, its spin moved and its energy is 72 meV lower than the stresses account for.", "The series has no value for the charge +1 at a biaxial strain of -2% and a biaxial strain of -1%, since the whole supercell distorted, so the strained host may not be stable around it.", "r²SCAN has no value for the charge 0, since its spin was shared out differently.", "HSEsol has no value for the charge 0, since its spin was shared out differently.", "At a volume change of -1.5% in HSE06, the charge 0 may have changed its form, as an atom moved 0.20 Å, its spin moved and its energy is 24 meV lower than the stresses account for.", "The series has no value for the charge 0 at a biaxial strain of -2% and a biaxial strain of -1%, since the whole supercell distorted, so the strained host may not be stable around it.", "At a biaxial strain of -2% in HSE06, the charge -1 may have changed its form, as its energy is 228 meV higher than the stresses account for.", "The series has no value for the charge -1 at a biaxial strain of -1%, since the whole supercell distorted, so the strained host may not be stable around it."], "host_crystal": {"space_group": "R-3c", "a_b_c_Å": {"HSE06": [5.359, 5.359, 13.07], "DD-r²SCAN": [5.341, 5.341, 13.046], "r²SCAN": [5.369, 5.369, 13.111], "HSEsol": [5.32, 5.32, 12.979]}, "volume_per_atom_Å3": {"HSE06": 10.83, "DD-r²SCAN": 10.74, "r²SCAN": 10.91, "HSEsol": 10.6}, "bulk_modulus_GPa": {"HSE06": 200, "DD-r²SCAN": 211, "r²SCAN": 200, "HSEsol": 211}, "elastic_constants_in_HSE06_GPa": {"C11": 333, "C12": 166, "C13": 95, "C14": 47, "C24": -47, "C33": 425, "C44": 115, "C56": 47, "C66": 83}, "band_gap_eV": {"HSE06": 5.46, "DD-r²SCAN": 6.22, "r²SCAN": 4.39, "HSEsol": 5.35}, "gap_under_pressure_meV_per_GPa": {"HSE06": -9.1, "DD-r²SCAN": -8.3, "r²SCAN": -5.9, "HSEsol": -11.1}, "dipole_to_add_per_unit_charge_for_the_conduction_band_in_HSE06_eV": [-3.9, -3.9, 2.6, 0.0, 0.0, 0.0]}, "states": [{"charge": 1, "net_spin_μB": 2, "structure_in_HSE06": {"point_group_within_0.04_Å": "1", "in_words": "One Zn has 6 O at 1.95 to 2.13 Å, and lies on a site of Al, which in the perfect crystal has 6 neighbours at a mean 1.90 Å. The host's other largest moves are O by 0.33 Å. The largest moments, in μB, are 0.44 on O, 0.34 on O, 0.21 on O and 0.19 on Zn.", "nearest_atoms_Å": ["Zn 0.00 0.00 0.00", "O -0.34 -1.64 -1.00", "O 1.19 -1.01 1.16", "O 0.25 1.61 1.07", "O -1.30 0.95 -1.09", "O 1.52 0.55 -1.18", "O -1.58 -0.48 1.34", "O -2.84 -0.04 3.23"]}, "Bader_charges_and_volumes_in_HSE06": "Zn +1.49 e and 7.2 Å³; the perfect host's Al +2.59 e and 3.1 Å³; the perfect host's La +2.19 e and 16.3 Å³; the perfect host's O -1.59 e and 11.6 Å³", "elastic_dipole_eV": {"HSE06": [12.2, 10.9, 5.6, -1.9, 2.0, -0.3], "DD-r²SCAN": [12.3, 9.9, 5.9, -2.6, 2.4, -0.4], "r²SCAN": [8.7, 8.9, 4.9, -0.2, -0.8, 1.0], "HSEsol": [11.6, 9.7, 5.1, -2.1, 2.3, -0.7]}, "relaxation_volume_Å3": {"HSE06": 7.7, "DD-r²SCAN": 7.2, "r²SCAN": 6.0, "HSEsol": 6.8}, "relaxation_volume_with_the_Fermi_level_at_the_conduction_band_Å3": {"HSE06": 6.3, "DD-r²SCAN": 5.8, "r²SCAN": 5.1, "HSEsol": 5.0}, "slopes_of_the_formation_energy": {"meV_per_%_of_biaxial_strain": {"(0 0 1)": {"HSE06": -206, "DD-r²SCAN": -196, "r²SCAN": -154, "HSEsol": -190}}, "meV_per_%_of_strain_under_uniaxial_stress": {"[1 0 0]": {"HSE06": -68, "DD-r²SCAN": -80, "r²SCAN": -35, "HSEsol": -66}, "[1 1 0]": {"HSE06": -18, "DD-r²SCAN": -11, "r²SCAN": -53, "HSEsol": 5}, "[0 1 0]": {"HSE06": -49, "DD-r²SCAN": -48, "r²SCAN": -16, "HSEsol": -44}}}}, {"charge": 0, "net_spin_μB": 1, "structure_in_HSE06": {"point_group_within_0.04_Å": "1", "in_words": "One Zn has 6 O at 1.99 to 2.08 Å, and lies on a site of Al, which in the perfect crystal has 6 neighbours at a mean 1.90 Å. The largest moments, in μB, are 0.43 on O and 0.30 on O.", "nearest_atoms_Å": ["Zn 0.00 0.00 0.00", "O 1.25 1.00 -1.18", "O -0.26 1.62 1.15", "O 0.18 -1.67 -1.10", "O 1.55 -0.60 1.12", "O -1.60 0.55 -1.07", "O -1.19 -1.08 1.32", "O -1.44 -2.45 3.21"]}, "Bader_charges_and_volumes_in_HSE06": "Zn +1.40 e and 7.4 Å³", "elastic_dipole_eV": {"HSE06": [13.5, 12.7, 7.8, 4.1, 0.2, 0.3], "DD-r²SCAN": [13.4, 13.2, 8.0, 4.6, 0.3, 0.2]}, "relaxation_volume_Å3": {"HSE06": 9.1, "DD-r²SCAN": 8.8}, "slopes_of_the_formation_energy": {"meV_per_%_of_biaxial_strain": {"(0 0 1)": {"HSE06": -227, "DD-r²SCAN": -231}}, "meV_per_%_of_strain_under_uniaxial_stress": {"[1 0 0]": {"HSE06": -30, "DD-r²SCAN": -27}, "[1 1 0]": {"HSE06": -63, "DD-r²SCAN": -69}, "[0 1 0]": {"HSE06": -56, "DD-r²SCAN": -67}}}}, {"charge": -1, "net_spin_μB": 0, "structure_in_HSE06": {"point_group_within_0.1_Å": "-3", "in_words": "One Zn has 6 O at 2.02 Å, and lies on a site of Al, which in the perfect crystal has 6 neighbours at a mean 1.90 Å.", "nearest_atoms_Å": ["Zn 0.00 0.00 0.00", "O -0.24 1.64 1.15", "O 0.24 -1.64 -1.16", "O -1.30 -1.03 1.15", "O 1.30 1.03 -1.15", "O 1.55 -0.61 1.15", "O -1.55 0.61 -1.15"]}, "Bader_charges_and_volumes_in_HSE06": "Zn +1.38 e and 7.4 Å³", "elastic_dipole_eV": {"HSE06": [12.7, 12.7, 10.9, 0.0, 0.0, 0.0], "DD-r²SCAN": [12.8, 12.8, 11.1, 0.0, 0.0, 0.0], "r²SCAN": [12.1, 12.1, 10.6, 0.0, 0.0, 0.0], "HSEsol": [12.3, 12.3, 10.5, 0.0, 0.0, 0.0]}, "relaxation_volume_Å3": {"HSE06": 9.7, "DD-r²SCAN": 9.3, "r²SCAN": 9.3, "HSEsol": 8.9}, "relaxation_volume_with_the_Fermi_level_at_the_conduction_band_Å3": {"HSE06": 11.2, "DD-r²SCAN": 10.6, "r²SCAN": 10.2, "HSEsol": 10.7}, "slopes_of_the_formation_energy": {"meV_per_%_of_biaxial_strain": {"(0 0 1)": {"HSE06": -205, "DD-r²SCAN": -207, "r²SCAN": -196, "HSEsol": -197}}, "meV_per_%_of_strain_under_uniaxial_stress": {"[1 0 0], [1 1 0], [0 1 0]": {"HSE06": -45, "DD-r²SCAN": -48, "r²SCAN": -44, "HSEsol": -36}}}}], "levels": [{"transition": "(+1/0)", "above_the_valence_band_eV": {"HSE06": 0.38, "DD-r²SCAN": 0.77}, "growth_of_its_distance_from_the_valence_band_meV_per_GPa": {"HSE06": 9, "DD-r²SCAN": 10}, "growth_of_its_distance_from_the_conduction_band_meV_per_GPa": {"HSE06": -18, "DD-r²SCAN": -19}}, {"transition": "(0/-1)", "above_the_valence_band_eV": {"HSE06": 0.46, "DD-r²SCAN": 0.85}, "growth_of_its_distance_from_the_valence_band_meV_per_GPa": {"HSE06": 4, "DD-r²SCAN": 3}, "growth_of_its_distance_from_the_conduction_band_meV_per_GPa": {"HSE06": -13, "DD-r²SCAN": -11}}], "agreement_of_the_methods": "Each of the defect's volumes and slopes has 2 to 4 methods. Of the 18 that aren't close to zero, they differ on the sign of 1 (the uniaxial slope for the charge +1 on [1 1 0]), and their range is a median 13% of the largest size. They agree on the order of the charges' volumes.", "series_in_HSE06": {"hydrostatic_pressure": {"volume_change_%": [-1.5, 0.0, 1.5], "pressure_GPa": [3.1, 0.0, -2.89], "band_gap_eV": [5.426, 5.456, 5.486], "charge_+1": {"change_in_formation_energy_meV": [145, 0, -146], "the_same_at_the_conduction_band_meV": [115, 0, -117], "mean_distance_from_Zn_to_its_6_nearest_O_Å": [1.972, 1.988, 2.004]}, "charge_0": {"change_in_formation_energy_meV": [128, 0, -173], "mean_distance_from_Zn_to_its_6_nearest_O_Å": [1.97, 2.017, 2.036]}, "charge_-1": {"change_in_formation_energy_meV": [183, 0, -179], "mean_distance_from_Zn_to_its_6_nearest_O_Å": [2.008, 2.022, 2.036]}, "(+1/0)_above_the_valence_band_eV": [0.359, 0.377, 0.35], "(0/-1)_above_the_valence_band_eV": [0.511, 0.455, 0.449]}, "biaxial_strain_on_(0 0 1)": {"strain_%": [-2.0, -1.0, 0.0, 1.0, 2.0], "stress_GPa": [-9.81, -4.72, 0.0, 4.4, 8.5], "volume_change_per_unit_strain": 1.55, "band_gap_eV": [5.244, 5.36, 5.456, 5.516, 5.526], "rise_of_the_valence_top_beyond_its_mean_slope_meV": [13, 3, 0, 23, 87], "charge_+1": {"change_in_formation_energy_meV": [null, null, 0, -196, -473], "the_same_at_the_conduction_band_meV": [null, null, 0, -136, -403], "mean_distance_from_Zn_to_its_6_nearest_O_Å": [null, null, 1.988, 2.007, 2.063]}, "charge_0": {"change_in_formation_energy_meV": [null, null, 0, -238, -487], "mean_distance_from_Zn_to_its_6_nearest_O_Å": [null, null, 2.017, 2.039, 2.059]}, "charge_-1": {"change_in_formation_energy_meV": [320, null, 0, -230, -505], "mean_distance_from_Zn_to_its_6_nearest_O_Å": [1.995, null, 2.022, 2.038, 2.055]}, "(+1/0)_above_the_valence_band_eV": [null, null, 0.377, 0.335, 0.363], "(0/-1)_above_the_valence_band_eV": [null, null, 0.455, 0.463, 0.438]}, "uniaxial_stress_along_[1 0 0]_unless_another_is_named": {"strain_%": [-1.0, 0.0, 1.0], "stress_GPa": [-2.82, 0.0, 3.0], "volume_change_per_unit_strain": 0.34, "band_gap_eV": [4.99, 5.456, 5.163], "rise_of_the_valence_top_beyond_its_mean_slope_meV": [78, 0, 32], "charge_+1": {"direction": ["[1 1 0]", null, "[1 0 0]"], "change_in_formation_energy_meV": [101, 0, -25], "the_same_at_the_conduction_band_meV": [-365, 0, -318], "mean_distance_from_Zn_to_its_6_nearest_O_Å": [1.986, 1.988, 1.993]}, "charge_0": {"direction": ["[1 0 0]", null, "[1 1 0]"], "change_in_formation_energy_meV": [35, 0, -48], "mean_distance_from_Zn_to_its_6_nearest_O_Å": [2.011, 2.017, 2.023]}, "charge_-1": {"change_in_formation_energy_meV": [-39, 0, -85], "mean_distance_from_Zn_to_its_6_nearest_O_Å": [2.018, 2.022, 2.026]}, "(+1/0)_above_the_valence_band_eV": [0.311, 0.377, 0.353], "(0/-1)_above_the_valence_band_eV": [0.381, 0.455, 0.418]}}, "run_times": ["HSE06 relaxation and search for lower states of the perfect supercell, in the DFT code (160 atoms): 37 s on one H200.", "HSE06 relaxation and search for lower states, in the DFT code, 5 runs (160 atoms): 42 to 59 s each on one H100.", "HSE06 relaxations and searches for lower states under strain of the perfect supercell, in the DFT code, 4 runs (160 atoms): 50 to 96 s each on one H200.", "HSE06 relaxations and searches for lower states under strain, in the DFT code, 3 runs (160 atoms): 211 to 308 s each on one H100.", "DD-r²SCAN relaxation and search for lower states of the perfect supercell, in the DFT code (160 atoms): 49 s on one H200.", "DD-r²SCAN relaxation and search for lower states, in the DFT code, 3 runs (160 atoms): 40 to 72 s each on one H100.", "r²SCAN relaxation and search for lower states of the perfect supercell, in the DFT code (160 atoms): 339 s on 8 vCPUs (AMD EPYC).", "r²SCAN relaxation and search for lower states, in the DFT code, 3 runs (160 atoms): 832 to 2,859 s each on 8 vCPUs (AMD EPYC 9755, Intel Xeon).", "HSEsol relaxation and search for lower states of the perfect supercell, in the DFT code (160 atoms): 37 s on one H200.", "HSEsol relaxation and search for lower states, in the DFT code, 3 runs (160 atoms): 67 to 97 s each on one H100."]}